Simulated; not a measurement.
{"series": "Competing phases: perovskite ATiO₃ with 4 K for A and 4 Nb for Ti in 8 formula units, with its cations in a quasi-random order, stress-free", "what_changes": "A", "about": "These values are gathered from the members' own records, and the series may have further members that aren't given here. A pair of members is compared in the methods that have both. The methods disagree on it if two put it in opposite orders, each by more than any stated margin, and it's otherwise too close to tell if one is within that margin. Signs are counted likewise. A percentage is null where the mean size is within the margin. Agreement between methods doesn't show that they're right.", "quantities": [{"quantity": "its energy over the compounds into which it could split, in meV per formula unit", "methods_and_checks": ["DFT in VASP at 0 K, in small ordered cells, from structures that the learned potential PET-MAD proposed. Each functional has its own relaxations, but for HSE06, which is on the r²SCAN+rVV10 structures. For such cells it has no check against measurements. A doped cell is one arrangement in one shape of cell, either of which can decide the sign of a change."], "members": [{"member": "Ba", "note": "As the cell repeats, its added K and Nb atoms form an endless network of sites under 4 Å apart.", "r²SCAN+rVV10": 59.8, "PBEsol": 46.9, "LDA": 53.6, "HSE06": 52.4}, {"member": "Ca", "note": "As the cell repeats, its added K and Nb atoms form an endless network of sites under 4 Å apart. ", "r²SCAN+rVV10": 177.6, "PBEsol": 167.4, "LDA": 177.6, "HSE06": 172.9}], "agreement": {"margin": 1.5, "all methods": {"on_each_member's_sign": {"agree": 2, "disagree": 0}, "on_each_pair's_order": {"agree": 1, "disagree": 0}}, "PBEsol against r²SCAN+rVV10": {"on_each_member's_sign": {"agree": 2, "disagree": 0}, "on_each_pair's_order": {"agree": 1, "disagree": 0}, "mean_difference": -11.5, "mean_absolute_difference_as_percent_of_the_mean_size": 9.7, "mean_absolute_difference_in_changes_between_members_as_percent_of_their_mean_size": 2.3}, "LDA against r²SCAN+rVV10": {"on_each_member's_sign": {"agree": 2, "disagree": 0}, "on_each_pair's_order": {"agree": 1, "disagree": 0}, "mean_difference": -3.1, "mean_absolute_difference_as_percent_of_the_mean_size": 2.6, "mean_absolute_difference_in_changes_between_members_as_percent_of_their_mean_size": 5.3}, "HSE06 against r²SCAN+rVV10": {"on_each_member's_sign": {"agree": 2, "disagree": 0}, "on_each_pair's_order": {"agree": 1, "disagree": 0}, "mean_difference": -6.05, "mean_absolute_difference_as_percent_of_the_mean_size": 5.1, "mean_absolute_difference_in_changes_between_members_as_percent_of_their_mean_size": 2.3}}}]}